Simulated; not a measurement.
{"material": "amorphous Si₇₂Al₂₈ oxynitride with 13% N", "family": "silicate, aluminate and oxynitride glasses", "design": {"Al": 28, "Mg": 0, "Sr": 0, "La": 0, "Y": 0, "Sc": 0, "Ta": 0, "Ti": 0, "nitrogen": 13}, "nominal_atomic_percent": {"Si": 26.21, "Al": 10.2, "O": 55.32, "N": 8.27}, "method": "One small cell of this glass, which a learned potential quenched from the melt. r²SCAN in the DFT code relaxed the atoms without spin, in a cell whose volume the potential had set, and HSE06 was run on the result. A gap lies between a cell's highest filled and lowest empty levels at Γ, so tail and defect states count. The formation energy is from the elements' crystals and O₂ and N₂ molecules, with no correction. The quench is many orders of magnitude faster than any real melt's, and the glass has no hydrogen or pores, so a deposited film may be denser or lighter. This composition may crystallise, unmix or lose nitrogen when it is really melted.", "check_against_measurements": "None of these values has been checked against measurements.", "atoms_in_the_cell": {"Al": 8, "N": 6, "O": 45, "Si": 21}, "shows_crystalline_order": false, "formation_energy_ev_per_atom": -2.68, "r2scan_gap_ev": 4.44, "hse06_gap_ev": 5.409, "relaxation": {"converged": true, "steps": 7, "energy_change_ev": -0.107, "largest_force_left_ev_per_angstrom": 0.032}, "structure_from_the_learned_potential": {"cubic_cell_side_angstrom": 10.264, "positions_angstrom": {"Al": [[2.024, 0.442, 8.208], [9.278, 7.651, 8.459], [7.204, 5.139, 7.173], [2.386, 3.447, 8.843], [0.678, 1.683, 0.586], [4.007, 1.751, 2.653], [4.927, 3.814, 8.67], [7.094, 7.285, 1.706]], "N": [[9.678, 7.61, 4.329], [7.526, 6.174, 5.65], [6.079, 7.12, 3.288], [5.373, 8.068, 7.678], [9.655, 0.067, 4.971], [5.557, 5.552, 8.119]], "O": [[10.068, 4.961, 3.337], [6.989, 3.345, 7.226], [1.553, 1.929, 9.219], [5.752, 2.158, 2.682], [3.404, 10.126, 6.797], [5.585, 4.531, 1.501], [7.975, 3.645, 2.288], [7.876, 8.996, 1.64], [3.336, 3.306, 2.24], [8.631, 6.542, 1.932], [7.164, 8.804, 4.979], [5.033, 0.049, 8.98], [8.164, 0.888, 2.861], [9.865, 2.51, 3.803], [6.268, 7.278, 0.15], [2.993, 8.564, 1.512], [5.797, 9.788, 2.882], [6.139, 4.426, 4.045], [1.906, 0.827, 1.529], [3.659, 3.091, 7.724], [2.543, 9.745, 9.522], [0.619, 10.195, 7.403], [9.478, 8.32, 10.035], [6.784, 0.666, 0.585], [5.946, 0.685, 6.71], [1.343, 4.745, 8.534], [2.072, 6.886, 9.941], [1.795, 9.197, 4.609], [7.83, 6.569, 8.379], [7.636, 1.955, 5.123], [0.051, 9.3, 2.416], [3.624, 4.186, 10.012], [8.841, 8.572, 6.856], [0.13, 3.17, 1.287], [5.682, 2.567, 9.603], [3.476, 0.936, 4.112], [0.453, 7.034, 7.84], [4.842, 6.166, 5.545], [9.653, 0.538, 0.413], [4.239, 0.743, 0.996], [3.383, 5.944, 1.714], [8.453, 0.966, 7.325], [1.022, 6.917, 2.183], [2.997, 6.567, 7.448], [4.472, 8.875, 4.897]], "Si": [[9.488, 10.159, 6.663], [3.213, 9.913, 5.017], [6.261, 7.024, 8.85], [5.017, 9.803, 7.453], [3.946, 4.48, 1.343], [5.831, 8.629, 4.027], [4.551, 6.613, 7.076], [7.183, 1.791, 6.665], [8.836, 1.363, 4.225], [5.444, 1.095, 10.113], [2.848, 10.017, 0.795], [7.037, 0.133, 2.06], [2.325, 7.073, 1.256], [9.585, 3.591, 2.603], [6.396, 3.645, 2.633], [9.883, 6.517, 2.933], [6.164, 5.959, 4.555], [8.309, 7.69, 5.406], [0.241, 9.132, 4.036], [1.713, 6.298, 8.46], [9.44, 9.342, 1.007]]}}, "structure_relaxed_by_dft": {"cubic_cell_side_angstrom": 10.264, "positions_angstrom": {"Al": [[1.996, 0.454, 8.243], [9.328, 7.633, 8.461], [7.236, 5.125, 7.16], [2.367, 3.473, 8.829], [0.641, 1.707, 0.572], [3.992, 1.788, 2.679], [4.887, 3.831, 8.7], [7.105, 7.261, 1.699]], "N": [[9.668, 7.602, 4.315], [7.519, 6.174, 5.652], [6.101, 7.116, 3.29], [5.409, 8.074, 7.671], [9.649, 0.046, 4.949], [5.582, 5.545, 8.107]], "O": [[10.056, 4.939, 3.363], [7.067, 3.333, 7.21], [1.545, 1.949, 9.212], [5.73, 2.179, 2.692], [3.427, 10.118, 6.778], [5.585, 4.545, 1.51], [7.969, 3.634, 2.306], [7.88, 8.986, 1.623], [3.323, 3.323, 2.227], [8.631, 6.511, 1.937], [7.153, 8.805, 4.993], [4.964, 0.067, 8.983], [8.164, 0.881, 2.821], [9.876, 2.479, 3.775], [6.296, 7.287, 0.128], [2.943, 8.592, 1.552], [5.806, 9.78, 2.885], [6.145, 4.424, 4.052], [1.85, 0.849, 1.535], [3.646, 3.128, 7.726], [2.483, 9.735, 9.547], [0.637, 10.178, 7.38], [9.509, 8.293, 10.038], [6.736, 0.641, 0.573], [5.974, 0.695, 6.759], [1.319, 4.771, 8.545], [2.063, 6.889, 9.971], [1.8, 9.192, 4.602], [7.874, 6.542, 8.377], [7.627, 1.926, 5.101], [0.063, 9.298, 2.398], [3.614, 4.238, 10.015], [8.857, 8.552, 6.854], [0.113, 3.2, 1.269], [5.649, 2.575, 9.619], [3.475, 0.927, 4.117], [0.516, 7.082, 7.819], [4.836, 6.175, 5.537], [9.641, 0.529, 0.379], [4.193, 0.765, 1.011], [3.407, 5.977, 1.753], [8.488, 0.96, 7.304], [1.009, 6.896, 2.191], [3.044, 6.564, 7.505], [4.474, 8.856, 4.883]], "Si": [[9.505, 10.142, 6.643], [3.219, 9.899, 5.009], [6.298, 7.007, 8.834], [5.022, 9.814, 7.466], [3.943, 4.508, 1.351], [5.84, 8.621, 4.02], [4.577, 6.61, 7.074], [7.219, 1.784, 6.656], [8.833, 1.345, 4.197], [5.391, 1.11, 10.127], [2.798, 10.036, 0.817], [7.035, 0.114, 2.039], [2.33, 7.082, 1.282], [9.582, 3.586, 2.607], [6.394, 3.649, 2.633], [9.884, 6.482, 2.94], [6.157, 5.953, 4.551], [8.309, 7.685, 5.405], [0.247, 9.11, 4.017], [1.737, 6.312, 8.481], [9.442, 9.339, 0.995]]}}, "run_times": ["a learned potential's quench at 7 K/ps in LAMMPS, 4 melts to a run, 4 runs (401 atoms): 3,378 to 3,514 s each on 4 vCPUs (AMD EPYC).", "a learned potential's quench of 6 small cells in LAMMPS (77 atoms): 244 s on 4 vCPUs (Intel Xeon).", "r²SCAN relaxation, 6 runs (77 to 82 atoms): 20 to 59 s each on 16 vCPUs (AMD EPYC, Intel Xeon).", "r²SCAN single point, 6 runs (77 to 82 atoms): 5 to 13 s each on 16 vCPUs (AMD EPYC, Intel Xeon).", "HSE06 single point, 6 runs (77 to 82 atoms): 13 to 63 s each on 16 vCPUs (AMD EPYC, Intel Xeon)."]}